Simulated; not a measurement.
{"material": "amorphous Si₅₅Mg₄₅ oxynitride with 32% N", "family": "silicate, aluminate and oxynitride glasses", "design": {"Al": 0, "Mg": 45, "Sr": 0, "La": 0, "Y": 0, "Sc": 0, "Ta": 0, "Ti": 0, "nitrogen": 32}, "nominal_atomic_percent": {"Si": 23.54, "Mg": 19.26, "O": 38.89, "N": 18.3}, "method": "One small cell of this glass, which a learned potential quenched from the melt. r²SCAN in the DFT code relaxed the atoms without spin, in a cell whose volume the potential had set, and HSE06 was run on the result. A gap lies between a cell's highest filled and lowest empty levels at Γ, so tail and defect states count. The formation energy is from the elements' crystals and O₂ and N₂ molecules, with no correction. The quench is many orders of magnitude faster than any real melt's, and the glass has no hydrogen or pores, so a deposited film may be denser or lighter. This composition may crystallise, unmix or lose nitrogen when it is really melted.", "check_against_measurements": "None of these values has been checked against measurements.", "atoms_in_the_cell": {"Mg": 15, "N": 14, "O": 30, "Si": 18}, "shows_crystalline_order": false, "formation_energy_ev_per_atom": -2.295, "r2scan_gap_ev": 3.168, "hse06_gap_ev": 4.074, "relaxation": {"converged": true, "steps": 10, "energy_change_ev": -0.096, "largest_force_left_ev_per_angstrom": 0.038}, "structure_from_the_learned_potential": {"cubic_cell_side_angstrom": 9.723, "positions_angstrom": {"Mg": [[3.519, 7.172, 5.74], [8.815, 5.361, 0.472], [7.547, 7.812, 4.782], [4.614, 3.763, 0.719], [1.005, 0.398, 1.745], [1.237, 1.469, 5.22], [3.895, 9.225, 0.659], [9.202, 3.065, 3.222], [2.223, 9.004, 7.655], [6.76, 2.369, 5.32], [6.226, 0.641, 2.36], [8.94, 2.07, 9.067], [3.985, 3.47, 5.568], [2.367, 5.748, 8.173], [1.273, 7.545, 3.384]], "N": [[2.507, 3.418, 2.39], [3.489, 5.18, 4.343], [2.349, 3.96, 9.503], [5.105, 8.103, 1.904], [5.609, 7.01, 4.513], [3.16, 1.741, 4.496], [5.234, 0.412, 9.041], [7.573, 6.72, 1.363], [2.097, 6.251, 1.976], [7.805, 8.959, 3.119], [8.03, 0.368, 5.516], [5.417, 3.174, 8.627], [5.123, 1.692, 6.345], [0.277, 8.246, 1.588]], "O": [[0.054, 3.184, 5.106], [3.103, 8.046, 3.936], [5.384, 5.296, 2.392], [2.379, 8.244, 9.566], [0.252, 1.003, 3.516], [7.795, 3.263, 6.861], [5.259, 6.018, 0.07], [6.469, 7.905, 8.309], [4.916, 2.223, 2.169], [8.04, 0.422, 8.165], [5.853, 4.124, 4.845], [0.668, 6.277, 9.338], [0.062, 4.144, 1.716], [2.65, 4.04, 6.882], [3.56, 9.187, 6.253], [9.615, 7.029, 4.688], [0.67, 1.951, 0.648], [7.981, 3.789, 9.309], [0.521, 2.884, 7.698], [8.82, 7.896, 6.926], [9.496, 5.311, 6.759], [7.495, 9.393, 0.683], [5.141, 9.678, 4.125], [6.64, 5.449, 7.654], [1.698, 7.118, 6.742], [2.891, 0.677, 1.928], [7.576, 1.925, 3.419], [3.04, 1.66, 8.117], [4.163, 6.569, 7.522], [0.704, 0.291, 6.833]], "Si": [[0.172, 6.821, 6.269], [5.206, 5.389, 4.082], [1.379, 7.217, 0.731], [2.715, 5.053, 2.888], [1.374, 3.407, 1.047], [5.584, 6.531, 8.25], [4.206, 0.653, 5.364], [6.839, 3.91, 8.155], [4.688, 8.145, 3.551], [2.193, 3.075, 8.084], [5.895, 6.638, 1.479], [8.417, 0.554, 3.91], [4.797, 1.709, 8.024], [3.427, 1.951, 2.803], [9.368, 3.731, 6.549], [8.273, 8.224, 1.681], [6.716, 9.383, 8.951], [8.867, 9.557, 6.826]]}}, "structure_relaxed_by_dft": {"cubic_cell_side_angstrom": 9.723, "positions_angstrom": {"Mg": [[3.553, 7.156, 5.738], [8.809, 5.379, 0.462], [7.559, 7.692, 4.75], [4.637, 3.777, 0.736], [0.988, 0.413, 1.75], [1.212, 1.477, 5.21], [3.899, 9.237, 0.661], [9.202, 3.075, 3.207], [2.237, 8.977, 7.648], [6.779, 2.36, 5.328], [6.2, 0.638, 2.376], [8.942, 2.073, 9.044], [3.969, 3.468, 5.536], [2.373, 5.753, 8.166], [1.308, 7.52, 3.38]], "N": [[2.442, 3.392, 2.406], [3.49, 5.175, 4.327], [2.341, 3.962, 9.507], [5.099, 8.107, 1.916], [5.584, 6.998, 4.526], [3.148, 1.724, 4.511], [5.255, 0.448, 9.065], [7.578, 6.73, 1.376], [2.117, 6.246, 1.955], [7.841, 8.93, 3.179], [8.062, 0.545, 5.536], [5.413, 3.201, 8.613], [5.121, 1.701, 6.337], [0.293, 8.241, 1.596]], "O": [[0.055, 3.209, 5.095], [3.105, 8.034, 3.952], [5.414, 5.283, 2.39], [2.407, 8.213, 9.559], [0.243, 1.028, 3.504], [7.797, 3.283, 6.871], [5.238, 6.006, 0.09], [6.469, 7.899, 8.404], [4.875, 2.229, 2.175], [8.063, 0.365, 8.179], [5.857, 4.13, 4.84], [0.658, 6.288, 9.324], [0.04, 4.164, 1.698], [2.683, 4.064, 6.901], [3.574, 9.181, 6.266], [9.651, 6.913, 4.64], [0.643, 1.952, 0.636], [7.982, 3.795, 9.318], [0.539, 2.867, 7.674], [8.759, 7.898, 6.761], [9.509, 5.314, 6.772], [7.486, 9.432, 0.74], [5.132, 9.683, 4.119], [6.658, 5.471, 7.68], [1.68, 7.132, 6.733], [2.869, 0.67, 1.926], [7.561, 1.922, 3.376], [3.055, 1.672, 8.114], [4.176, 6.573, 7.537], [0.71, 0.239, 6.827]], "Si": [[0.179, 6.804, 6.23], [5.195, 5.385, 4.073], [1.378, 7.216, 0.71], [2.678, 5.028, 2.892], [1.349, 3.411, 1.04], [5.585, 6.53, 8.286], [4.209, 0.645, 5.37], [6.841, 3.925, 8.162], [4.68, 8.149, 3.558], [2.217, 3.09, 8.085], [5.895, 6.643, 1.491], [8.413, 0.579, 3.913], [4.808, 1.722, 8.019], [3.392, 1.941, 2.816], [9.372, 3.732, 6.548], [8.286, 8.227, 1.71], [6.719, 9.389, 8.995], [8.857, 9.568, 6.789]]}}, "run_times": ["a learned potential's quench at 7 K/ps in LAMMPS, 4 melts to a run, 4 runs (397 to 404 atoms): 4,536 to 4,929 s each on 4 vCPUs (AMD EPYC).", "a learned potential's quench of 6 small cells in LAMMPS (77 atoms): 355 s on 4 vCPUs (AMD EPYC).", "r²SCAN relaxation, 6 runs (77 atoms): 13 to 45 s each on 16 vCPUs (AMD EPYC).", "r²SCAN single point, 6 runs (77 atoms): 5 to 9 s each on 16 vCPUs (AMD EPYC).", "HSE06 single point, 6 runs (77 atoms): 15 to 44 s each on 16 vCPUs (AMD EPYC, Intel Xeon)."]}